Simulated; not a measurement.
{"subject": "Segregation of Mg to the Σ5 (210)[001] symmetric tilt boundary of Ir (fcc)", "series": ["Guests at the Σ5 (210)[001] symmetric tilt boundary of Ir (fcc), in which the guest changes", "Mg at the grain boundaries of Ir (fcc), in which the boundary changes", "Mg at the Σ5 (210)[001] symmetric tilt boundary of fcc metals, in which the host changes"], "method": "Plane-wave PAW r²SCAN, at a cutoff of 570 eV, with no spin–orbit coupling, zero-point energy or entropy. The periodic cell has 150 sites and one guest for every 0.83 nm² of the boundary, 8.6 Å from its images. Its size is fixed, and its second boundary, whose atoms are held, is 13.3 Å away. The learned potential PET-MAD proposed forms at the boundary from 24 starts. r²SCAN relaxed 6 of those forms, mostly the likeliest to be lowest. The perfect crystal, in a cell of 108 sites, was searched likewise. The starts had the guest both on sites and in holes, and an atom that it replaces goes to the perfect crystal. The boundary has more symmetry than the whole cell, so some of the forms that were relaxed may be near copies. Only the lowest of any that match is listed. A guest beside a vacancy wasn't tried, and a large one may lie lower there. Relaxations ran to 0.015 eV/Å, looser than the program's default, on 5 k-points with a Gaussian smearing of 0.25 eV. Each energy is a single point on 25 k-points, at a smearing of 0.15 eV, with a search for lower electronic states, extrapolated to no smearing. In those the program solves a few k-points and interpolates to the rest, which isn't its default, and the search's trials take a coarser mesh. The other cells' meshes are about as dense. The other methods are such single points on r²SCAN's lowest structures, scaled to their own volume of Ir: PBEsol (330 eV, lengths × 0.9959) and RPBE (330 eV, lengths × 1.011). Neighbours are an element's atoms up to 1.25 times as far as its nearest. A segregation energy is a form's energy less that of the guest's lowest form in the perfect crystal, so a negative one means that the boundary binds it. Whether the guest would dissolve or precipitate isn't tested.", "known_errors": "In our tests on 14 cases in metals, twice the area moved the lowest segregation energy by 0.04 eV on average (6% of the mean size, and at most 0.20 eV), and the change in the work of separation by 0.05 eV on average (5% of the mean size, and at most 0.39 eV). Harder searches on other potentials found a form over 0.05 eV lower, in the bulk or at the boundary, in none of 40 random cases, and on the faces in 1 of 40.", "lab_check": "This sort missed its lab check, of segregation energies in metals. Differences between guests' enthalpies in one metal were off by 0.43 eV, or 139% of their measured size. The median of three of our higher-energy boundaries stood for a polycrystal. Ours is the lowest site's energy at 0 K, while a measurement is made hot, and averages over many sites.", "clean_boundary": {"method": "r²SCAN", "crystal": "fcc", "sigma": 5, "disorientation_deg": 36.87, "energy_J_m2": 1.634, "excess_volume_A": 0.4, "work_of_separation_J_m2": 5.07, "roomiest_hole_radius_A": 2.25, "roomiest_hole_radius_in_the_bulk_A": 1.92, "repeat_in_coincidence_cells": 1, "found_by": "A search of 5,099 trials on interatomic potentials, ranked by the learned PET-MAD, varied the grains' slide, the boundary's number of atoms and its repeat, at the crystal's composition. r²SCAN relaxed the lowest candidates, and this is the lowest of those that ended soundly, or the simplest that ties with it."}, "in_the_perfect_crystal": [{"form": "in place of Ir", "r²SCAN": {"site_without_the_guest": {"neighbours": "12 Ir at a mean 2.72 Å", "Voronoi_volume_A3": 14.2}, "guest_to_neighbours_A": {"Ir": [2.73, 2.73, 2.73, 2.73, 2.73, 2.73, 2.73, 2.73, 2.73, 2.73, 2.73, 2.73]}, "guest_Voronoi_volume_A3": 14.4, "largest_move_of_the_host_A": 0.02, "guest_Bader_charge_e": 1.64}}], "at_the_boundary": [{"form": "in place of Ir, on the plane (the roomiest site)", "r²SCAN": {"site_without_the_guest": {"neighbours": "12 Ir at a mean 2.85 Å", "Voronoi_volume_A3": 16.9}, "guest_to_neighbours_A": {"Ir": [2.84, 2.85, 2.86, 2.86, 2.87, 2.87, 2.88, 2.88, 2.88, 2.88, 2.91, 2.91]}, "guest_Voronoi_volume_A3": 17.5, "largest_move_of_the_host_A": 0.07, "guest_Bader_charge_e": 1.65, "segregation_energy_eV": -0.52}}, {"form": "in place of Ir, 1.8 Å from the plane", "r²SCAN": {"site_without_the_guest": {"neighbours": "11 Ir at a mean 2.74 Å", "Voronoi_volume_A3": 15.5}, "guest_to_neighbours_A": {"Ir": [2.68, 2.7, 2.7, 2.76, 2.76, 2.8, 2.84, 2.84, 2.93, 2.93, 3.02]}, "guest_Voronoi_volume_A3": 16.6, "largest_move_of_the_host_A": 0.12, "guest_Bader_charge_e": 1.65, "segregation_energy_eV": -0.25}}, {"form": "in place of Ir, 2.8 Å from the plane", "r²SCAN": {"site_without_the_guest": {"neighbours": "12 Ir at a mean 2.73 Å", "Voronoi_volume_A3": 14.3}, "guest_to_neighbours_A": {"Ir": [2.62, 2.62, 2.71, 2.72, 2.72, 2.75, 2.75, 2.77, 2.79, 2.79, 2.8, 2.94]}, "guest_Voronoi_volume_A3": 14.6, "largest_move_of_the_host_A": 0.07, "guest_Bader_charge_e": 1.64, "segregation_energy_eV": -0.14}}, {"form": "in place of Ir, 3.7 Å from the plane (the tightest site)", "r²SCAN": {"site_without_the_guest": {"neighbours": "12 Ir at a mean 2.72 Å", "Voronoi_volume_A3": 14.2}, "guest_to_neighbours_A": {"Ir": [2.64, 2.69, 2.69, 2.7, 2.71, 2.71, 2.71, 2.76, 2.77, 2.77, 2.79, 2.79]}, "guest_Voronoi_volume_A3": 14.3, "largest_move_of_the_host_A": 0.03, "guest_Bader_charge_e": 1.64, "segregation_energy_eV": -0.06}}], "lowest_form": {"segregation_energy_eV": {"r²SCAN": -0.52, "PBEsol": -0.59, "RPBE": -0.59}, "agreement": "The methods agree on the sign. In r²SCAN, PBEsol and RPBE the boundary binds the guest. They span 0.07 eV, or 12% of the largest."}, "cohesion": {"method": "The cell is parted at the weakest cut that was found for the clean boundary (others may be as weak) by 13 Å of vacuum, with a dipole correction, and relaxed. The change in the work of separation is the guest's energy on the faces less that in its lowest form at the boundary (Rice and Wang's measure), so a positive one strengthens it and a negative one embrittles it. This is ideal brittle parting, with no plasticity, and it matters only as far as the guest gathers there. r²SCAN relaxed 2 of the potential's forms on the faces. Some places that would also draw an added Ir atom out of the perfect crystal aren't counted for an added guest.", "lab_check": "This sort passed its lab check, of the sign of a guest's effect on cohesion in metals. Most of those measurements are loose, and the size of the change is unchecked.", "doubts": ["Some of these results are doubtful; see the notes after them."], "with_the_guest_in_its_lowest_form_on_or_just_under_either_face": {"form": "in place of Ir, 0.3 Å beyond the outermost plane of a face", "r²SCAN": {"site_without_the_guest": {"neighbours": "6 Ir at a mean 2.63 Å"}, "guest_to_neighbours_A": {"Ir": [2.72, 2.72, 2.82, 2.84, 2.84, 2.84]}, "largest_move_of_the_host_A": 0.08, "guest_Bader_charge_e": 1.55, "change_in_work_function_eV": -0.4, "segregation_energy_eV": -1.71}, "change_in_work_of_separation_eV_per_guest": {"r²SCAN": -1.18, "PBEsol": -1.38, "RPBE": -0.94}, "at_this_coverage": {"r²SCAN": {"J_m2": -0.23, "percent_of_the_clean_work": -4.5}}, "agreement": "The methods agree on the sign. In r²SCAN, PBEsol and RPBE it lowers the work of separation of the boundary. They span 0.44 eV, or 32% of the largest."}, "with_the_guest_left_where_that_cut_finds_it": "the same form", "notes_on_the_results": {"doubts": ["So its faces are metastable, and the value of a guest that disturbs them is unsure by up to about 0.5 eV."]}}, "structure": {"about": "The lowest form at the boundary, relaxed in r²SCAN, in Å, from the guest outwards. The boundary is normal to z.", "cell": [[9.612, 4.299, 0.0], [0.0, 8.598, 0.0], [0.0, 0.0, 26.601]], "atoms": "Mg 0.00 0.00 0.00; Ir 0.00 -2.57 -1.20; Ir 0.00 -2.59 1.20; Ir 1.95 -0.82 -1.93; Ir -1.94 -0.82 -1.94; Ir -1.94 -0.83 1.93; Ir 1.95 -0.83 1.93; Ir -1.96 1.73 1.20; Ir 1.96 1.73 1.20; Ir -1.96 1.74 -1.20; Ir 1.96 1.75 -1.20; Ir 0.00 0.92 2.76; Ir 0.00 0.93 -2.76; Ir -3.82 -0.02 0.00; Ir 3.82 -0.02 0.00; Ir 0.00 3.45 1.88; Ir 0.00 3.46 -1.87; Ir 0.00 -1.63 -3.66; Ir 0.00 -1.65 3.66; Ir 1.93 4.29 0.00; Ir -1.93 -4.30 0.00; Ir -3.85 -2.56 -1.21; Ir 3.85 -2.56 -1.21; Ir 1.92 -3.39 -2.78; Ir -1.92 -3.39 -2.78; Ir -3.85 -2.58 1.20; Ir -1.92 -3.40 2.78; Ir 1.92 -3.40 2.78; Ir -3.85 0.89 2.79; Ir 3.85 0.89 2.79; Ir -3.85 0.90 -2.79; Ir 3.85 0.90 -2.79; Ir -1.92 0.04 4.49; Ir 1.92 0.06 -4.49; Ir 1.92 0.04 4.49; Ir -1.92 0.06 -4.49; Ir -1.92 2.64 3.68; Ir 1.92 2.64 3.68; Ir -1.92 2.65 -3.68; Ir 1.92 2.65 -3.68; Ir 3.86 3.49 1.89; Ir 3.86 3.50 -1.89; Ir 3.85 -1.65 -3.69; Ir -3.85 -1.65 -3.69; Ir -3.85 -1.67 3.69; Ir 3.86 -1.67 3.69; Ir 0.00 1.77 5.38; Ir 0.00 1.79 -5.38; Ir 0.00 -4.24 -4.48; Ir 0.00 -4.26 4.48; Ir -1.92 -2.52 -5.36; Ir 1.92 -2.52 -5.36; Ir -1.92 -2.54 5.36; Ir 1.92 -2.54 5.36; Ir 0.00 -0.80 -6.26; Ir 0.00 -0.82 6.26; Ir -3.86 -5.10 -1.89; Ir -3.86 -5.11 1.89; Ir -3.84 1.76 5.36; Ir 3.85 1.76 5.36; Ir -3.84 1.78 -5.36; Ir 3.85 1.78 -5.36; Ir 3.85 6.02 1.20; Ir -3.84 -4.24 -4.50; Ir -3.84 -4.26 4.50; Ir 3.84 4.34 4.50; Ir 3.84 4.35 -4.50; Ir -1.92 0.89 7.05; Ir 1.93 0.89 7.05; Ir -1.92 0.91 -7.05; Ir 1.92 0.91 -7.05; Ir -3.84 -0.80 -6.27; Ir 3.84 -0.80 -6.27; Ir -3.84 -0.82 6.27; Ir 3.84 -0.82 6.27; Ir 1.92 3.48 6.27; Ir 1.92 3.50 -6.27; Ir 0.00 -3.39 -7.04; Ir 0.00 -3.41 7.04; Ir -1.92 -5.10 -6.27; Ir -1.92 -5.12 6.27; Ir 1.92 -1.68 -7.95; Ir -1.92 -1.67 -7.95; Ir 1.92 -1.70 7.95; Ir -1.92 -1.70 7.95; Ir 0.00 2.60 7.94; Ir 0.00 2.62 -7.94; Ir -3.84 -3.39 -7.05; Ir -3.84 -3.41 7.05; Ir 0.00 0.05 -8.82; Ir 0.00 0.03 8.82; Ir 3.84 2.60 7.95; Ir 3.84 2.62 -7.95; Ir 3.85 5.19 7.05; Ir 3.85 5.21 -7.05; Ir 3.85 0.05 -8.82; Ir -3.85 0.05 -8.82; Ir -3.84 0.03 8.82; Ir 3.85 0.03 8.82; Ir 0.00 -2.55 -9.63; Ir 0.00 -2.57 9.63; Ir 1.92 1.73 9.63; Ir -1.92 1.73 9.63; Ir 1.92 1.75 -9.63; Ir -1.92 1.75 -9.63; Ir -1.92 -4.25 -8.82; Ir -1.92 -4.27 8.82; Ir 1.92 4.33 8.82; Ir 1.92 4.35 -8.82; Ir -3.85 -5.97 -7.95; Ir -3.84 -5.99 7.95; Ir -3.85 -2.55 -9.63; Ir 3.85 -2.55 -9.63; Ir -3.85 -2.57 9.63; Ir 3.85 -2.57 9.63; Ir -1.92 -0.81 -10.52; Ir 1.92 -0.81 -10.52; Ir -1.92 -0.83 10.52; Ir 1.92 -0.83 10.52; Ir 0.00 3.47 10.52; Ir 0.00 3.49 -10.52; Ir 0.00 0.91 -11.43; Ir 0.00 0.89 11.43; Ir 3.84 3.47 10.52; Ir 3.84 3.49 -10.52; Ir -1.92 -3.39 -11.43; Ir 1.92 -3.39 -11.43; Ir -1.92 -3.41 11.43; Ir 1.92 -3.41 11.43; Ir 3.85 0.91 -11.43; Ir -3.85 0.91 -11.43; Ir 3.85 0.89 11.43; Ir -3.85 0.89 11.43; Ir 0.00 -1.63 -12.10; Ir 0.00 -1.66 12.10; Ir -3.85 -5.11 -10.52; Ir -3.85 -5.13 10.52; Ir 1.92 2.64 12.10; Ir -1.92 2.64 12.10; Ir 1.92 2.67 -12.10; Ir -1.92 2.67 -12.10; Ir 3.85 -1.63 -12.10; Ir -3.85 -1.63 -12.10; Ir 3.85 -1.66 12.10; Ir -3.85 -1.66 12.10; Ir 1.92 0.10 -13.29; Ir -1.92 0.10 -13.29; Ir 0.00 -4.20 -13.29; Ir -3.85 -4.20 -13.29; Ir 3.85 4.40 -13.29"}, "run_times": ["relaxations with the learned potential PET-MAD, which propose the guest's sites, 3 runs (108 to 150 atoms): 93 to 148 s each on 16 vCPUs (AMD EPYC).", "r²SCAN relaxation, 3 runs (108 to 109 atoms): 135 to 488 s each on 8 vCPUs (AMD EPYC).", "r²SCAN single point, with a search for lower electronic states, in the DFT code, 4 runs (108 to 150 atoms): 302 to 1,854 s each on 16 vCPUs (AMD EPYC).", "PBEsol stresses of the perfect crystal, for its lattice, in the DFT code (1 atoms): 5 s on 16 vCPUs (AMD EPYC).", "PBEsol single point, with a search for lower electronic states, in the DFT code, 2 runs (108 atoms): 139 to 236 s each on 8 vCPUs (AMD EPYC).", "RPBE stresses of the perfect crystal, for its lattice, in the DFT code (1 atoms): 5 s on 16 vCPUs (AMD EPYC).", "RPBE single point, with a search for lower electronic states, in the DFT code, 2 runs (108 atoms): 145 to 300 s each on 8 vCPUs (AMD EPYC).", "r²SCAN relaxation, 9 runs (150 atoms): 12 to 25 s each on one H200.", "r²SCAN single point, with a search for lower electronic states, in the DFT code, 4 runs (150 atoms): 68 to 135 s each on one H100.", "r²SCAN single point, with a search for lower electronic states, in the DFT code, 4 runs (150 atoms): 68 to 119 s each on one H200.", "PBEsol single point, with a search for lower electronic states, in the DFT code, 3 runs (150 atoms): 548 to 1,009 s each on 16 vCPUs (AMD EPYC, Intel Xeon).", "RPBE single point, with a search for lower electronic states, in the DFT code, 3 runs (150 atoms): 440 to 698 s each on 16 vCPUs (AMD EPYC).", "r²SCAN relaxation, 3 runs (150 atoms): 446 to 613 s each on 16 vCPUs (AMD EPYC, Intel Xeon).", "PBEsol single point, with a search for lower electronic states, in the DFT code (150 atoms): 40 s on one H200.", "RPBE single point, with a search for lower electronic states, in the DFT code (150 atoms): 33 s on one H100."]}